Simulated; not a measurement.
{"formula": "LaZrGe", "space_group": "I4/mmm", "property": "plasma frequency and Fermi velocity", "method": {"name": "r²SCAN", "program": "The DFT code and BoltzTraP2 26.3.1", "known_error": "In our tests on 28 metals, its plasma frequencies missed the measured ones by 13% in the median and were mostly too high, most of all in the magnets Fe and FeSn, at 1.7 and 2.6 times the measured."}, "notes": ["BoltzTraP2 interpolated the bands from 157 irreducible k-points. The sums over the Fermi surface are at 300 K, without spin–orbit coupling. The plasma frequency is Drude's, unscreened. All electrons are taken to have one mean free path λ, which isn't calculated. Correlations that make electrons heavier are left out.", "These are the figures of the magnetic order that is given, and can change much with that order.", "The remaining notes are on the crystal's structure and ground state.", "r²SCAN can give a metal moments that are too large, or that the real one lacks, and can choose the wrong order."], "values": {"plasma_frequency_eV": 2.9, "rms_fermi_velocity_1e5_m_per_s": 3.69, "resistivity_times_mean_free_path_1e-16_ohm_m2": 23.4, "lowest_plasma_frequency_eV": 1.68, "highest_plasma_frequency_eV": 3.34, "resistivity_times_mean_free_path_along_best_axis_1e-16_ohm_m2": 17.5, "resistivity_times_mean_free_path_along_worst_axis_1e-16_ohm_m2": 70.4, "spin_polarisation_of_current_percent": 26}, "structure": {"cell": {"a": 4.303, "c": 16.856}, "sites": [["La", "4e", 0, 0, 0.1773], ["Zr", "4c", 0, 0.5, 0], ["Ge", "4e", 0, 0, 0.3821]], "relaxed_in": "r²SCAN", "starting_structure": "a guess, made by putting other elements into a structure that a learned potential had relaxed, and scaling its cell"}, "ground_state": {"method": "r²SCAN", "program": "dft", "energy_above_hull_meV_per_atom": 38, "magnetic_order": "ferromagnetic"}, "notes_on_the_results": {"notes": ["The plasma frequency is 3.34 eV in the ab plane and 1.68 along c, with a root mean square of 2.90.", "The resistivity times λ is 17.5 × 10⁻¹⁶ Ω m² in the ab plane and 70.4 along c, with a harmonic mean of 23.4.", "The mean plasma frequency is 2.30 eV for the majority spin and 1.76 eV for the minority spin, which add in squares. In these sums the two spins have 0.35 and 0.26 states per eV and atom, with root-mean-square velocities of 3.89 and 3.41 × 10⁵ m/s. With one relaxation time, the current's spin polarisation is 26%, in favour of the majority spin."]}, "run_times": {"this_property": ["r²SCAN single point with band energies, 3 runs (6 atoms, 576 k-points, spin-polarised): from 9 s (bands at 157 k-points) to 21 s (bands at 320 k-points) on 16 vCPUs (AMD EPYC), summing to 44 s.", "BoltzTraP2, band interpolation and Boltzmann transport, 2 runs (6 atoms, 10 bands): 4 s (157 irreducible k-points) and 5 s (60 irreducible k-points) on 4 vCPUs (AMD EPYC).", "Together these used 12 vCPU-minutes."]}}